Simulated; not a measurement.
{"series": "O replaced by 2 X (7.4 per nm², or 9/4 for each (1×1) cell of the unreconstructed face (a tetragonal cell, with twice the cubic one's area)), on bare tetragonal SrTiO₃(001), SrO-ended", "what_changes": "the halogen X", "about": "These values are gathered from the members' own records, and the series may have further members that aren't given here. A pair of members is compared in the methods that have both. The methods disagree on it if two put it in opposite orders, each by more than any stated margin, and it's otherwise too close to tell if one is within that margin. Signs are counted likewise. A percentage is null where the mean size is within the margin. Agreement between methods doesn't show that they're right.", "quantities": [{"quantity": "the mean energy of O(surface) + 2 HX(g) → 2 X(surface) + H₂O(g), in eV", "methods_and_checks": ["r²SCAN+rVV10, on the lowest structures that a search on learned potentials and DFT's relaxations found. A mean or a change counts from the starting surface. RPBE, rev-vdW-DF2 and HSE06 are single points on the r²SCAN+rVV10 structures and lattice, and of those only rev-vdW-DF2 has dispersion. The cell keeps the untreated lattice, so a modified layer can be strained. Energies have no zero-point, thermal or spin–orbit terms, and none is a barrier. These values haven't been checked against measurements."], "members": [{"member": "F", "note": "Back bonds broken in the cell, besides those of the atoms that were exchanged: 17. Added atoms that lie beneath a neighbour: 8. Atoms other than H, N, O, S and halogens that lie over 1.2 Å from the starting places that they best match: 5 Sr (up to 2.4 Å).", "r²SCAN+rVV10": -2.47, "RPBE": -2.3, "rev-vdW-DF2": -2.3, "HSE06": -2.37}, {"member": "Cl", "note": "Back bonds broken in the cell, besides those of the atoms that were exchanged: 23. Added atoms that lie beneath a neighbour: 10. Atoms other than H, N, O, S and halogens that lie over 1.2 Å from the starting places that they best match: 6 Sr (up to 4.5 Å; 6 lifted by over 1.5 Å, and at most 4.1).", "r²SCAN+rVV10": -2.07, "RPBE": -1.81, "rev-vdW-DF2": -1.91, "HSE06": -1.99}], "agreement": {"margin": 0.03, "all methods": {"on_each_member's_sign": {"agree": 2, "disagree": 0}, "on_each_pair's_order": {"agree": 1, "disagree": 0}}, "RPBE against r²SCAN+rVV10": {"on_each_member's_sign": {"agree": 2, "disagree": 0}, "on_each_pair's_order": {"agree": 1, "disagree": 0}, "mean_difference": 0.215, "mean_absolute_difference_as_percent_of_the_mean_size": 9.5, "mean_absolute_difference_in_changes_between_members_as_percent_of_their_mean_size": 22.5}, "rev-vdW-DF2 against r²SCAN+rVV10": {"on_each_member's_sign": {"agree": 2, "disagree": 0}, "on_each_pair's_order": {"agree": 1, "disagree": 0}, "mean_difference": 0.165, "mean_absolute_difference_as_percent_of_the_mean_size": 7.3, "mean_absolute_difference_in_changes_between_members_as_percent_of_their_mean_size": 2.5}, "HSE06 against r²SCAN+rVV10": {"on_each_member's_sign": {"agree": 2, "disagree": 0}, "on_each_pair's_order": {"agree": 1, "disagree": 0}, "mean_difference": 0.09, "mean_absolute_difference_as_percent_of_the_mean_size": 4.0, "mean_absolute_difference_in_changes_between_members_as_percent_of_their_mean_size": 5.0}}}, {"quantity": "the rise of the vacuum level over the slab's inside, in eV", "methods_and_checks": ["r²SCAN+rVV10, on the lowest structures that a search on learned potentials and DFT's relaxations found. A mean or a change counts from the starting surface. RPBE, rev-vdW-DF2 and HSE06 are single points on the r²SCAN+rVV10 structures and lattice, and of those only rev-vdW-DF2 has dispersion. The cell keeps the untreated lattice, so a modified layer can be strained. Energies have no zero-point, thermal or spin–orbit terms, and none is a barrier. These values haven't been checked against measurements. A rebuilt layer's shift of levels depends on the structure that its search ended in, which all the methods share. In 76 such layers a second search moved it by a mean 22% (0.24 eV) in r²SCAN+rVV10, and by up to 2 eV, with a change of sign. It moved 78 plain overlayers' shifts by a mean 4%, and seven of those by 0.05 to 0.5 eV."], "members": [{"member": "F", "r²SCAN+rVV10": 2.87, "RPBE": 2.75, "rev-vdW-DF2": 2.72, "HSE06": 2.92}, {"member": "Cl", "r²SCAN+rVV10": 4.3, "RPBE": 4.18, "rev-vdW-DF2": 4.06, "HSE06": 4.33}], "agreement": {"margin": 0.03, "all methods": {"on_each_member's_sign": {"agree": 2, "disagree": 0}, "on_each_pair's_order": {"agree": 1, "disagree": 0}}, "RPBE against r²SCAN+rVV10": {"on_each_member's_sign": {"agree": 2, "disagree": 0}, "on_each_pair's_order": {"agree": 1, "disagree": 0}, "mean_difference": -0.12, "mean_absolute_difference_as_percent_of_the_mean_size": 3.3, "mean_absolute_difference_in_changes_between_members_as_percent_of_their_mean_size": 0.0}, "rev-vdW-DF2 against r²SCAN+rVV10": {"on_each_member's_sign": {"agree": 2, "disagree": 0}, "on_each_pair's_order": {"agree": 1, "disagree": 0}, "mean_difference": -0.195, "mean_absolute_difference_as_percent_of_the_mean_size": 5.4, "mean_absolute_difference_in_changes_between_members_as_percent_of_their_mean_size": 6.3}, "HSE06 against r²SCAN+rVV10": {"on_each_member's_sign": {"agree": 2, "disagree": 0}, "on_each_pair's_order": {"agree": 1, "disagree": 0}, "mean_difference": 0.04, "mean_absolute_difference_as_percent_of_the_mean_size": 1.1, "mean_absolute_difference_in_changes_between_members_as_percent_of_their_mean_size": 1.4}}}, {"quantity": "the energy to take off SrX₂(g), in eV", "methods_and_checks": ["r²SCAN+rVV10. Each value is one local removal from the lowest structure that a search found, with ligands from within 5 Å. What stays behind was only relaxed, so a value is an upper bound, and can jump by several eV between members with the atom that was within reach and how well its hole heals. All the methods share those structures, so their agreement doesn't make such a jump a trend in etching. None has been checked against a measurement. RPBE, rev-vdW-DF2 and HSE06 are single points on the r²SCAN+rVV10 structures and lattice, and of those only rev-vdW-DF2 has dispersion. The cell keeps the untreated lattice, so a modified layer can be strained. Energies have no zero-point, thermal or spin–orbit terms, and none is a barrier."], "members": [{"member": "F", "note": "Bonds cut: 7 Sr–F. It had 2 of its 2 ligands already.", "r²SCAN+rVV10": 4.62, "RPBE": 3.07, "rev-vdW-DF2": 4.13, "HSE06": 3.79}, {"member": "Cl", "note": "Bonds cut: 6 Sr–Cl. It had 2 of its 2 ligands already.", "r²SCAN+rVV10": 4.05, "RPBE": 2.89, "rev-vdW-DF2": 3.83, "HSE06": 3.42}], "agreement": {"margin": 0.03, "all methods": {"on_each_member's_sign": {"agree": 2, "disagree": 0}, "on_each_pair's_order": {"agree": 1, "disagree": 0}}, "RPBE against r²SCAN+rVV10": {"on_each_member's_sign": {"agree": 2, "disagree": 0}, "on_each_pair's_order": {"agree": 1, "disagree": 0}, "mean_difference": -1.35, "mean_absolute_difference_as_percent_of_the_mean_size": 31.3, "mean_absolute_difference_in_changes_between_members_as_percent_of_their_mean_size": 68.4}, "rev-vdW-DF2 against r²SCAN+rVV10": {"on_each_member's_sign": {"agree": 2, "disagree": 0}, "on_each_pair's_order": {"agree": 1, "disagree": 0}, "mean_difference": -0.355, "mean_absolute_difference_as_percent_of_the_mean_size": 8.2, "mean_absolute_difference_in_changes_between_members_as_percent_of_their_mean_size": 47.4}, "HSE06 against r²SCAN+rVV10": {"on_each_member's_sign": {"agree": 2, "disagree": 0}, "on_each_pair's_order": {"agree": 1, "disagree": 0}, "mean_difference": -0.73, "mean_absolute_difference_as_percent_of_the_mean_size": 16.8, "mean_absolute_difference_in_changes_between_members_as_percent_of_their_mean_size": 35.1}}}, {"quantity": "the energy to take off TiX₄(g), in eV", "methods_and_checks": ["r²SCAN+rVV10. Each value is one local removal from the lowest structure that a search found, with ligands from within 5 Å. What stays behind was only relaxed, so a value is an upper bound, and can jump by several eV between members with the atom that was within reach and how well its hole heals. All the methods share those structures, so their agreement doesn't make such a jump a trend in etching. None has been checked against a measurement. RPBE, rev-vdW-DF2 and HSE06 are single points on the r²SCAN+rVV10 structures and lattice, and of those only rev-vdW-DF2 has dispersion. The cell keeps the untreated lattice, so a modified layer can be strained. Energies have no zero-point, thermal or spin–orbit terms, and none is a barrier."], "members": [{"member": "F", "note": "Bonds cut: 5 Ti–O, 2 Ti–F and 9 Sr–F. It had 1 of its 4 ligands, but by the net change it left 1 of those behind, and took 4 from other atoms.", "r²SCAN+rVV10": 5.62, "RPBE": 3.61, "rev-vdW-DF2": 4.92, "HSE06": 4.66}, {"member": "Cl", "note": "Bonds cut: 5 Ti–O, 3 Ti–Cl and 8 Sr–Cl. It had 1 of its 4 ligands, but by the net change it left 1 of those behind, and took 4 from other atoms.", "r²SCAN+rVV10": 5.05, "RPBE": 2.78, "rev-vdW-DF2": 4.55, "HSE06": 3.98}], "agreement": {"margin": 0.03, "all methods": {"on_each_member's_sign": {"agree": 2, "disagree": 0}, "on_each_pair's_order": {"agree": 1, "disagree": 0}}, "RPBE against r²SCAN+rVV10": {"on_each_member's_sign": {"agree": 2, "disagree": 0}, "on_each_pair's_order": {"agree": 1, "disagree": 0}, "mean_difference": -2.14, "mean_absolute_difference_as_percent_of_the_mean_size": 40.1, "mean_absolute_difference_in_changes_between_members_as_percent_of_their_mean_size": 45.6}, "rev-vdW-DF2 against r²SCAN+rVV10": {"on_each_member's_sign": {"agree": 2, "disagree": 0}, "on_each_pair's_order": {"agree": 1, "disagree": 0}, "mean_difference": -0.6, "mean_absolute_difference_as_percent_of_the_mean_size": 11.2, "mean_absolute_difference_in_changes_between_members_as_percent_of_their_mean_size": 35.1}, "HSE06 against r²SCAN+rVV10": {"on_each_member's_sign": {"agree": 2, "disagree": 0}, "on_each_pair's_order": {"agree": 1, "disagree": 0}, "mean_difference": -1.01, "mean_absolute_difference_as_percent_of_the_mean_size": 19.0, "mean_absolute_difference_in_changes_between_members_as_percent_of_their_mean_size": 19.3}}}]}